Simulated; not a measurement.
{"material": "Pnma GeS(100) on Fdd2 PtF₄(110)", "family": "junctions of semiconductors and insulators", "design": {"substrate": "PtF4", "film": "GeS", "fit": 1}, "method": "One abrupt interface between two stoichiometric slabs in vacuum, at 0 K, with the film strained to the substrate. Indices are on the axes of each space group's standard setting. Each crystal was relaxed beforehand in r²SCAN+rVV10 in VASP. The learned potential PET-MAD ranked its faces and endings, and with D3 chose the arrangement, and but for magnetic metals and some other magnets set the film's thinning and inner displacements and each slab's far face, which DFT holds as they are. r²SCAN+rVV10 in our DFT code (PAW, 480 eV, dipole correction) relaxed up to 6 Å on each side of the interface, and the same atoms of each slab alone, for up to three pairs of endings. The values are those of the pair with the highest work of separation less the cost of its two cuts, which is the potential's less what the bare slabs gain in DFT. Band edges are those of the unstrained bulk crystals in HSE06, plus any spin–orbit shift from r²SCAN in VASP, lined up by the atoms' potentials in each slab's middle, and followed to the interface along any field there.", "check_against_measurements": {"summary": "The valence offsets were compared with published measurements on 103 pairs, whatever face was measured, and the conduction offsets on 40, many of them derived from measured gaps. They were 0.91 and 0.93 eV off (root mean square). Half of the valence offsets were within 0.38 eV, but 19 missed by over 1 eV, and the worst by 3.9 eV. Sorted afterwards, those with a face that is said to be made neutral by a partly filled plane, or with a warning of a field, did no better than predicting no change, and those with a gap of over 6 eV were about 1.2 eV off. The work and the dipole are unchecked. About a fifth of the library was added after this comparison: most of its magnets, ordered alloys and semimetals, every crystal of over 24 atoms, and those with Pr, Nd or a noble gas.", "properties": {"valence offset": {"bar": "missed, with a mean error in a change of 0.92 eV, against a bar of 0.35 and 1.76 for predicting no change", "least_change_taken_as_resolved": "0.95 eV"}, "conduction offset": {"bar": "missed, with a mean error in a change of 0.70 eV, against a bar of 0.35 and 1.42 for predicting no change", "least_change_taken_as_resolved": "0.95 eV"}}}, "warnings": ["Nothing tests how far the two crystals would react in time, or whether this interface could be grown. Other faces, endings or oxygen contents can give very different values."], "caution": "Some of these results are doubtful; see the notes after them.", "substrate": {"formula": "PtF4", "space_group": "Fdd2", "lattice_lengths_A": [9.236, 9.595, 5.534], "face": "(110)", "cells_in_the_ending": 1, "outer_planes_before_relaxing": "F, F at 0.6 Å, Pt₂F₂ at 1.8 Å, F₂ at 2.2 Å (the cut goes through a plane of F₂, and leaves it partly filled, with F)", "on_the_relaxed_bare_face": "each element's outermost atom lies at a depth of 0.0 Å for F and 1.9 Å for Pt", "hse06_gap_eV": 3.3, "r2scan_rvv10_gap_without_spin_orbit_coupling_eV": 1.82, "spin_orbit_coupling_included": true, "bare_ionisation_energy_eV": 10.0, "bare_electron_affinity_eV": 6.7}, "film": {"formula": "GeS", "space_group": "Pnma", "lattice_lengths_A": [10.519, 3.602, 4.409], "face": "(100)", "cells_in_the_ending": 1, "outer_planes_before_relaxing": "GeS, GeS at 2.5 Å", "on_the_relaxed_bare_face": "each element's outermost atom lies at a depth of 0.0 Å for Ge and 0.3 Å for S", "note": "The lattice lengths are the unstrained crystal's, and the bare levels the strained film's.", "hse06_gap_eV": 1.69, "r2scan_rvv10_gap_without_spin_orbit_coupling_eV": 1.3, "spin_orbit_coupling_included": true, "bare_ionisation_energy_eV": 5.04, "bare_electron_affinity_eV": 3.35}, "fit": "5 cells of GeS(100) on 2 of PtF₄(110), with [011] along [001], in 73.7 Å² and 220 atoms; the film is strained by −2.8% and −4.5% in the plane and +1.4% along its normal", "values": {"valence_offset_eV": 0.8, "conduction_offset_eV": -0.81, "work_of_separation_J_per_m2": 0.93, "shortest_distance_across_A": 1.91, "interface_dipole_eV": -4.15, "alignment": "straddling (type I), with the lower conduction edge in GeS and the higher valence edge in GeS"}, "standard_errors": {}, "definitions": {"valence_offset_eV": "The film's valence edge less the substrate's.", "conduction_offset_eV": "The film's conduction edge less the substrate's.", "work_of_separation_J_per_m2": "The energy to part the interface into two relaxed slabs, with the film still strained.", "shortest_distance_across_A": "The shortest distance between an atom of the substrate and one of the film.", "interface_dipole_eV": "How far joining raises the film's levels against the substrate's, from where a common vacuum level puts them."}, "search": ["the learned potential PET-MAD, with D3's dispersion, relaxed 32 placings, and has a work of separation of 1.01 J/m² for this one", "PtF₄ ends, before relaxing and in one cell of its face, in F, F at 0.6 Å, Pt₂F₂ at 1.8 Å, F₂ at 2.2 Å (the cut goes through a plane of F₂, and leaves it partly filled, with F)", "GeS ends, before relaxing and in one cell of its face, in GeS, GeS at 2.5 Å"], "other_endings": [], "bonding": "shortest distance across 1.91 Å (Ge–F, the film's atom first); contacts within 1.17 times their covalent radii and 0.7 Å of both atoms' shortest: Ge–F 4.1 per nm² at 1.91–2.06 Å, Ge–Pt 1.4 per nm² at 2.53 Å", "structure": {"cell_A": [[5.534, 0.0, 0.0], [0.0, 13.318, 0.0], [0.0, 0.0, 60.48]], "symbols": "F F F F Pt Pt F F F F F F F F Pt Pt F F F F F F F F Pt Pt F F F F F F F F Pt Pt F F F F F F F F Pt Pt F F F F F F F F Pt Pt F F F F F F F F Pt Pt F F F F F F F F Pt Pt F F F F F F F F Pt Pt F F F F F F F F Pt Pt F F F F F F F F Pt Pt F F F F F F F F Pt Pt F F F F Ge S S Ge Ge S S Ge Ge S S Ge Ge S S Ge Ge S S Ge Ge S S Ge Ge S S Ge Ge S S Ge Ge S S Ge Ge S S Ge Ge S S Ge Ge S S Ge Ge S S Ge Ge S S Ge Ge S S Ge Ge S S Ge Ge S S Ge Ge S S Ge Ge S S Ge Ge S S Ge Ge S S Ge Ge S S Ge Ge S S Ge Ge S S Ge Ge S S Ge", "substrate_atoms": 120, "positions_from_the_learned_potential_A": [[4.12, 5.76, 6.93], [3.24, 2.82, 7.0], [5.43, 0.72, 8.61], [2.69, 0.7, 8.54], [2.77, 2.65, 8.77], [4.16, 6.0, 8.79], [2.7, 4.6, 8.97], [5.44, 4.63, 8.98], [3.84, 2.45, 10.31], [1.38, 2.5, 10.31], [4.1, 6.28, 10.8], [1.27, 6.31, 10.87], [2.65, 4.17, 12.02], [5.44, 4.18, 11.96], [5.51, 6.12, 12.22], [1.39, 2.81, 12.24], [5.44, 1.42, 12.45], [2.66, 1.46, 12.53], [1.25, 5.94, 13.61], [4.03, 5.94, 13.62], [1.26, 3.15, 14.17], [4.01, 3.16, 14.18], [5.4, 0.99, 15.3], [2.65, 1.0, 15.3], [2.74, 2.95, 15.56], [4.12, 6.28, 15.56], [2.65, 4.9, 15.82], [5.4, 4.91, 15.82], [4.01, 2.74, 16.94], [1.26, 2.74, 16.94], [4.03, 6.61, 17.5], [1.25, 6.62, 17.51], [2.63, 4.44, 18.62], [5.41, 4.45, 18.63], [5.5, 6.4, 18.89], [1.35, 3.08, 18.89], [5.41, 1.7, 19.14], [2.63, 1.71, 19.15], [1.25, 6.19, 20.26], [4.03, 6.2, 20.27], [1.26, 3.41, 20.83], [4.01, 3.41, 20.84], [5.46, 1.24, 21.99], [2.69, 1.27, 21.98], [2.75, 3.21, 22.21], [4.08, 6.57, 22.22], [2.63, 5.16, 22.45], [5.38, 5.24, 22.49], [4.02, 3.04, 23.57], [1.35, 2.97, 23.67], [4.18, 0.23, 24.1], [1.49, 0.23, 24.48], [2.75, 4.85, 25.25], [0.03, 4.77, 25.25], [0.13, 6.71, 25.71], [1.51, 3.47, 25.56], [0.11, 2.1, 26.05], [2.85, 2.22, 26.05], [4.4, 6.3, 27.28], [1.57, 3.98, 27.41], [4.12, 12.41, 6.93], [3.24, 9.48, 7.0], [5.43, 7.38, 8.61], [2.69, 7.36, 8.54], [2.77, 9.31, 8.77], [4.16, 12.65, 8.79], [2.7, 11.26, 8.97], [5.44, 11.29, 8.98], [3.84, 9.11, 10.31], [1.38, 9.16, 10.31], [4.1, 12.94, 10.8], [1.27, 12.97, 10.87], [2.65, 10.83, 12.02], [5.44, 10.84, 11.96], [5.51, 12.78, 12.22], [1.39, 9.47, 12.24], [5.44, 8.08, 12.45], [2.66, 8.12, 12.53], [1.25, 12.6, 13.61], [4.03, 12.6, 13.62], [1.26, 9.81, 14.17], [4.01, 9.82, 14.18], [5.4, 7.65, 15.3], [2.65, 7.65, 15.3], [2.74, 9.61, 15.56], [4.12, 12.94, 15.56], [2.65, 11.56, 15.82], [5.4, 11.57, 15.82], [4.01, 9.4, 16.94], [1.26, 9.4, 16.94], [4.03, 13.27, 17.5], [1.25, 13.27, 17.51], [2.63, 11.1, 18.62], [5.41, 11.11, 18.63], [5.5, 13.06, 18.89], [1.35, 9.73, 18.89], [5.41, 8.36, 19.14], [2.63, 8.37, 19.15], [1.25, 12.85, 20.26], [4.03, 12.86, 20.27], [1.26, 10.07, 20.83], [4.01, 10.07, 20.84], [5.36, 7.92, 21.98], [2.64, 7.96, 21.96], [2.75, 9.91, 22.23], [4.17, 13.21, 22.23], [2.7, 11.85, 22.51], [5.47, 11.88, 22.5], [4.05, 9.74, 23.58], [1.37, 9.76, 23.72], [4.0, 6.9, 24.08], [1.25, 7.06, 24.25], [2.85, 11.35, 25.53], [0.11, 11.47, 25.61], [0.23, 0.12, 25.86], [1.52, 10.03, 25.7], [0.09, 8.66, 26.12], [2.76, 8.63, 25.98], [4.33, 0.11, 27.31], [1.57, 10.3, 27.59], [2.47, 5.2, 53.55], [2.34, 7.55, 53.21], [2.88, 4.89, 51.16], [5.24, 5.2, 50.85], [1.47, 6.02, 48.17], [3.82, 6.32, 47.87], [4.37, 3.66, 45.76], [4.23, 6.02, 45.46], [2.36, 5.24, 42.83], [2.22, 7.59, 42.53], [2.77, 4.93, 40.43], [5.13, 5.24, 40.13], [1.47, 6.02, 37.51], [3.82, 6.32, 37.21], [4.37, 3.66, 35.1], [4.23, 6.02, 34.8], [2.3, 5.18, 32.03], [2.16, 7.58, 31.85], [2.62, 5.03, 29.69], [4.92, 5.44, 28.96], [0.26, 2.54, 53.55], [0.12, 4.89, 53.21], [0.67, 2.23, 51.16], [3.03, 2.54, 50.85], [4.79, 3.36, 48.17], [1.61, 3.66, 47.87], [2.16, 0.99, 45.76], [2.02, 3.36, 45.46], [0.14, 2.57, 42.83], [0.01, 4.93, 42.53], [0.56, 2.27, 40.43], [2.91, 2.57, 40.13], [4.79, 3.36, 37.51], [1.61, 3.66, 37.21], [2.16, 0.99, 35.1], [2.02, 3.36, 34.8], [5.53, 2.54, 31.8], [5.53, 4.86, 31.9], [0.27, 2.31, 29.43], [2.59, 2.74, 28.98], [1.37, 10.53, 53.55], [1.23, 12.88, 53.21], [1.78, 10.22, 51.16], [4.13, 10.53, 50.85], [0.36, 11.35, 48.17], [2.71, 11.65, 47.87], [3.26, 8.98, 45.76], [3.13, 11.35, 45.46], [1.25, 10.56, 42.83], [1.11, 12.92, 42.53], [1.67, 10.26, 40.43], [4.02, 10.56, 40.13], [0.36, 11.35, 37.51], [2.71, 11.65, 37.21], [3.26, 8.98, 35.1], [3.13, 11.35, 34.8], [1.13, 10.66, 32.36], [1.02, 12.96, 32.08], [1.51, 10.37, 30.1], [3.8, 10.69, 29.53], [3.58, 13.19, 53.55], [3.44, 2.23, 53.21], [3.99, 12.88, 51.16], [0.81, 13.19, 50.85], [2.58, 0.69, 48.17], [4.93, 0.99, 47.87], [5.48, 11.65, 45.76], [5.34, 0.69, 45.46], [3.46, 13.23, 42.83], [3.33, 2.27, 42.53], [3.88, 12.92, 40.43], [0.7, 13.23, 40.13], [2.58, 0.69, 37.51], [4.93, 0.99, 37.21], [5.48, 11.65, 35.1], [5.34, 0.69, 34.8], [3.31, 0.01, 32.19], [3.18, 2.3, 31.84], [3.64, 12.99, 29.88], [0.24, 0.01, 28.62], [4.69, 7.86, 53.55], [4.55, 10.22, 53.21], [5.1, 7.56, 51.16], [1.92, 7.87, 50.85], [3.68, 8.68, 48.17], [0.5, 8.98, 47.87], [1.05, 6.32, 45.76], [0.91, 8.68, 45.46], [4.57, 7.9, 42.83], [4.43, 10.26, 42.53], [4.99, 7.59, 40.43], [1.81, 7.9, 40.13], [3.68, 8.68, 37.51], [0.5, 8.98, 37.21], [1.05, 6.32, 35.1], [0.91, 8.68, 34.8], [4.5, 7.88, 32.1], [4.35, 10.27, 31.98], [4.89, 7.71, 29.78], [1.69, 8.1, 29.42]], "relaxed_positions_A": [[4.12, 5.76, 6.93], [3.24, 2.82, 7.0], [5.43, 0.72, 8.61], [2.69, 0.7, 8.54], [2.77, 2.65, 8.77], [4.16, 6.0, 8.79], [2.7, 4.6, 8.97], [5.44, 4.63, 8.98], [3.84, 2.45, 10.31], [1.38, 2.5, 10.31], [4.1, 6.28, 10.8], [1.27, 6.31, 10.87], [2.65, 4.17, 12.02], [5.44, 4.18, 11.96], [5.51, 6.12, 12.22], [1.39, 2.81, 12.24], [5.44, 1.42, 12.45], [2.66, 1.46, 12.53], [1.25, 5.94, 13.61], [4.03, 5.94, 13.62], [1.26, 3.15, 14.17], [4.01, 3.16, 14.18], [5.4, 0.99, 15.3], [2.65, 1.0, 15.3], [2.74, 2.95, 15.56], [4.12, 6.28, 15.56], [2.65, 4.9, 15.82], [5.4, 4.91, 15.82], [4.01, 2.74, 16.94], [1.26, 2.74, 16.94], [4.03, 6.61, 17.5], [1.25, 6.62, 17.51], [2.63, 4.44, 18.62], [5.41, 4.45, 18.63], [5.5, 6.4, 18.89], [1.35, 3.08, 18.89], [5.41, 1.7, 19.14], [2.63, 1.71, 19.15], [1.25, 6.19, 20.26], [4.03, 6.2, 20.27], [1.26, 3.41, 20.83], [4.01, 3.41, 20.84], [5.42, 1.25, 21.96], [2.66, 1.26, 21.94], [2.74, 3.2, 22.19], [4.07, 6.56, 22.22], [2.62, 5.15, 22.44], [5.36, 5.22, 22.49], [3.99, 3.0, 23.58], [1.29, 2.95, 23.59], [4.12, 0.25, 24.09], [1.52, 0.33, 24.49], [2.72, 4.82, 25.16], [-0.0, 4.77, 25.15], [0.09, 6.72, 25.61], [1.46, 3.46, 25.47], [0.05, 2.09, 25.99], [2.78, 2.21, 26.08], [4.21, 6.33, 27.12], [1.58, 4.03, 27.32], [4.12, 12.41, 6.93], [3.24, 9.48, 7.0], [5.43, 7.38, 8.61], [2.69, 7.36, 8.54], [2.77, 9.31, 8.77], [4.16, 12.65, 8.79], [2.7, 11.26, 8.97], [5.44, 11.29, 8.98], [3.84, 9.11, 10.31], [1.38, 9.16, 10.31], [4.1, 12.94, 10.8], [1.27, 12.97, 10.87], [2.65, 10.83, 12.02], [5.44, 10.84, 11.96], [5.51, 12.78, 12.22], [1.39, 9.47, 12.24], [5.44, 8.08, 12.45], [2.66, 8.12, 12.53], [1.25, 12.6, 13.61], [4.03, 12.6, 13.62], [1.26, 9.81, 14.17], [4.01, 9.82, 14.18], [5.4, 7.65, 15.3], [2.65, 7.65, 15.3], [2.74, 9.61, 15.56], [4.12, 12.94, 15.56], [2.65, 11.56, 15.82], [5.4, 11.57, 15.82], [4.01, 9.4, 16.94], [1.26, 9.4, 16.94], [4.03, 13.27, 17.5], [1.25, 13.27, 17.51], [2.63, 11.1, 18.62], [5.41, 11.11, 18.63], [5.5, 13.06, 18.89], [1.35, 9.73, 18.89], [5.41, 8.36, 19.14], [2.63, 8.37, 19.15], [1.25, 12.85, 20.26], [4.03, 12.86, 20.27], [1.26, 10.07, 20.83], [4.01, 10.07, 20.84], [5.36, 7.9, 21.99], [2.63, 7.94, 21.94], [2.75, 9.89, 22.23], [4.14, 13.22, 22.22], [2.68, 11.83, 22.51], [5.44, 11.89, 22.5], [4.02, 9.72, 23.6], [1.36, 9.72, 23.7], [3.94, 6.9, 24.09], [1.33, 7.05, 24.25], [2.78, 11.39, 25.52], [0.07, 11.47, 25.43], [0.18, 0.1, 25.77], [1.48, 10.04, 25.67], [0.03, 8.65, 26.03], [2.72, 8.66, 26.04], [4.25, -0.08, 27.21], [1.44, 10.4, 27.55], [2.48, 5.24, 53.76], [2.35, 7.6, 53.42], [2.89, 4.94, 51.38], [5.25, 5.25, 51.06], [1.48, 6.06, 48.38], [3.83, 6.37, 48.08], [4.38, 3.7, 45.97], [4.24, 6.06, 45.68], [2.37, 5.28, 43.05], [2.23, 7.64, 42.75], [2.78, 4.97, 40.64], [5.14, 5.28, 40.34], [1.48, 6.06, 37.72], [3.83, 6.37, 37.42], [4.38, 3.7, 35.31], [4.24, 6.06, 35.01], [2.7, 5.02, 31.93], [2.0, 7.49, 31.99], [2.7, 5.04, 29.56], [4.9, 5.57, 28.73], [0.27, 2.58, 53.76], [0.13, 4.93, 53.42], [0.68, 2.27, 51.38], [3.03, 2.58, 51.06], [4.8, 3.4, 48.38], [1.61, 3.7, 48.08], [2.17, 1.04, 45.97], [2.03, 3.4, 45.68], [0.15, 2.62, 43.05], [0.01, 4.98, 42.75], [0.57, 2.31, 40.64], [2.92, 2.62, 40.34], [4.8, 3.4, 37.72], [1.61, 3.7, 37.42], [2.17, 1.04, 35.31], [2.03, 3.4, 35.01], [5.6, 2.26, 31.34], [5.98, 4.33, 32.03], [0.35, 2.18, 29.11], [2.67, 2.8, 28.56], [1.38, 10.57, 53.76], [1.24, 12.93, 53.42], [1.79, 10.27, 51.38], [4.14, 10.57, 51.06], [0.37, 11.39, 48.38], [2.72, 11.69, 48.08], [3.27, 9.03, 45.97], [3.13, 11.39, 45.68], [1.26, 10.61, 43.05], [1.12, 12.97, 42.75], [1.68, 10.3, 40.64], [4.03, 10.61, 40.34], [0.37, 11.39, 37.72], [2.72, 11.69, 37.42], [3.27, 9.03, 35.31], [3.13, 11.39, 35.01], [0.95, 10.66, 32.43], [0.78, 13.61, 32.25], [1.36, 10.41, 30.18], [3.66, 10.71, 29.57], [3.59, 13.24, 53.76], [3.45, 2.27, 53.42], [4.0, 12.93, 51.38], [0.82, 13.24, 51.06], [2.58, 0.74, 48.38], [4.93, 1.04, 48.08], [5.49, 11.69, 45.97], [5.35, 0.74, 45.68], [3.47, 13.27, 43.05], [3.33, 2.31, 42.75], [3.89, 12.97, 40.64], [0.71, 13.27, 40.34], [2.58, 0.74, 37.72], [4.93, 1.04, 37.42], [5.49, 11.69, 35.31], [5.35, 0.74, 35.01], [3.19, -0.01, 32.16], [3.44, 2.31, 31.89], [3.51, 13.0, 29.87], [0.32, -0.24, 28.28], [4.7, 7.91, 53.76], [4.56, 10.26, 53.42], [5.11, 7.6, 51.38], [1.93, 7.91, 51.06], [3.69, 8.73, 48.38], [0.51, 9.03, 48.08], [1.06, 6.37, 45.97], [0.92, 8.73, 45.68], [4.58, 7.94, 43.05], [4.44, 10.3, 42.75], [5.0, 7.64, 40.64], [1.82, 7.94, 40.34], [3.69, 8.73, 37.72], [0.51, 9.03, 37.42], [1.06, 6.37, 35.31], [0.92, 8.73, 35.01], [4.35, 7.81, 32.19], [4.22, 10.22, 32.08], [4.8, 7.68, 29.81], [1.59, 8.07, 29.64]], "largest_force_eV_per_A": 0.074}, "notes_on_the_results": {"warnings": ["Alone, the slab of PtF₄ has states deep in its gap, as a face that isn't fully reconstructed does. Its bare levels, the dipole and the work may therefore be far from a real surface's, and so may the line-up where the crystals hardly bond.", "The slab of GeS carries a field, by which its levels are put 0.15 eV higher at the interface than in its middle. The values are less sure for that.", "Alone, the slab of GeS has states deep in its gap, as a face that isn't fully reconstructed does. Its bare levels, the dipole and the work may therefore be far from a real surface's, and so may the line-up where the crystals hardly bond.", "The joined cell has next to no gap in r²SCAN, so the offsets depend on how the states there are filled.", "The joined cell has rearranged, moving an atom of F in PtF₄ by 2.6 Å and an atom of Ge in GeS by 1.5 Å, and another search could end elsewhere."]}, "run_times": ["structure search with the learned potential PET-MAD and D3 (220 atoms): 681 s on 16 vCPUs (AMD EPYC).", "r²SCAN+rVV10 potentials and edges of a bulk crystal in our DFT code, 2 runs (8 to 10 atoms): 6 to 12 s each on 16 vCPUs (AMD EPYC, Intel Xeon).", "HSE06 band edges of a bulk crystal in our DFT code, 2 runs (8 to 10 atoms): 6 to 19 s each on 16 vCPUs (AMD EPYC).", "r²SCAN+rVV10 relaxation of a slab in our DFT code, 3 runs (100 to 220 atoms): 85 to 2,004 s each on 16 vCPUs (AMD EPYC).", "r²SCAN+rVV10 single point of a slab in our DFT code, 3 runs (100 to 220 atoms): 52 to 595 s each on 16 vCPUs (AMD EPYC, Intel Xeon)."]}